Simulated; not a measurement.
{"material": "Pm-3m YMg(100) on Cmc2₁ SrBi₂Ta₂O₉(100)", "family": "metals on semiconductors and insulators", "design": {"substrate": "SrBi2Ta2O9", "film": "YMg", "fit": 1}, "method": "One abrupt interface between two stoichiometric slabs in vacuum, at 0 K, with the film strained to the substrate. Indices are on the axes of each space group's standard setting. Each crystal was relaxed beforehand in r²SCAN+rVV10 in VASP. The learned potential PET-MAD ranked its faces and endings, and with D3 chose the arrangement, and but for magnetic metals and some other magnets set the film's thinning and inner displacements and each slab's far face, which DFT holds as they are. r²SCAN+rVV10 in our DFT code (PAW, 480 eV, dipole correction) relaxed up to 6 Å on each side of the interface, and the same atoms of each slab alone, for up to three pairs of endings. The values are those of the pair with the highest work of separation less the cost of its two cuts, which is the potential's less what the bare slabs gain in DFT. Band edges are those of the unstrained bulk crystals in HSE06, plus any spin–orbit shift from r²SCAN in VASP, lined up by the atoms' potentials in each slab's middle, and followed to the interface along any field there.", "check_against_measurements": {"summary": "The barriers were compared with published measurements on 249 pairs, whatever face was measured and with a pair's two barriers related by its measured gap, and were 0.45 eV off for electrons and 0.53 for holes (root mean square), with the largest misses on wide gaps. Their differences between two substrates under one metal beat predicting none, though for electrons only narrowly without the gaps of over 5 eV, but those between two metals on one substrate didn't: they were 0.44 eV off against 0.38, though 70% of those measured at 0.2 eV or more had the right sign. The works were compared with those of 62 pairs, mostly from liquid drops on ceramics or glass and then raised by 28% (the median by which the solid metals' calculated surface energies exceed their liquids' measured surface tensions), and were 0.76 J/m² too high on average, most of all on nitrides, SiC and diamond, and their differences were worse than predicting none (1.04 against 0.54 J/m²). The dipole is unchecked. Where two metals' barriers were calculated to differ by 0.65 eV or more, the measured difference was typically a third of that, so a ranking of metals is the calculation's, and may not hold in real contacts. The 25 electron barriers that were calculated at 0.6 eV or less, with 1.5 eV or more for holes, were 0.5 eV too low on average. About a fifth of the library was added after this comparison: most of its magnets, ordered alloys and semimetals, every crystal of over 24 atoms, and those with Pr, Nd or a noble gas. Eleven electron barriers with those metals, seven of them Cr's, were then 0.77 eV off, or 0.43 without Cr on BN, which was 2.2 eV too low. Three more were stopped unfinished.", "properties": {"electron barrier": {"bar": "missed, with an error in a change of substrate of 0.63 eV, against a bar of 0.40 and 1.31 for predicting no change", "least_change_taken_as_resolved": "0.65 eV"}, "hole barrier": {"bar": "missed, with an error in a change of substrate of 0.80 eV, against a bar of 0.40 and 1.71 for predicting no change", "least_change_taken_as_resolved": "0.8 eV"}}, "failed": {"a barrier's change between two metals on one substrate": "an error of 0.44 eV, against a bar of 0.40 and 0.38 for predicting no change", "work of separation": "an error in a change of 1.04 J/m², against a bar of 0.45 and 0.54 for predicting no change"}}, "known_limit": "Against measurements of liquid metals on crystals with a gap, this method's works of separation did worse than predicting no change. They are those of ideal, clean faces, and can be many times the measured ones, above all on diamond, SiC and nitrides. Our DFT code often warns that a k-mesh, which is shifted off Γ, lacks the crystal's symmetry. For 107 bulk crystals with that warning, the HSE06 gaps were within 0.1 eV of VASP's. Its effect on the slabs is untested.", "warnings": ["Only those faces of SrBi₂Ta₂O₉ that have small cells were tried, so it may have one of lower energy.", "Nothing tests how far the two crystals would react in time, or whether this interface could be grown. Other faces, endings or oxygen contents can give very different values."], "caution": "Some of these results are doubtful; see the notes after them.", "substrate": {"formula": "SrBi2Ta2O9", "space_group": "Cmc2_1", "lattice_lengths_A": [24.755, 5.533, 5.518], "face": "(100)", "cells_in_the_ending": 1, "outer_planes_before_relaxing": "O₂, Bi₂ at 1.3 Å, O₂ at 2.3 Å (the cut goes through a plane of O₄, and leaves it partly filled, with O₂)", "on_the_relaxed_bare_face": "each element's outermost atom lies at a depth of 0.0 Å for O, 1.1 Å for Bi, 4.2 Å for Ta and 6.3 Å for Sr", "hse06_gap_eV": 3.74, "r2scan_rvv10_gap_without_spin_orbit_coupling_eV": 2.9, "spin_orbit_coupling_included": true, "bare_ionisation_energy_eV": 8.6, "bare_electron_affinity_eV": 4.87}, "film": {"formula": "YMg", "space_group": "Pm-3m", "lattice_lengths_A": [3.802, 3.802, 3.802], "face": "(100)", "cells_in_the_ending": 1, "outer_planes_before_relaxing": "Mg, Y at 1.9 Å", "on_the_relaxed_bare_face": "each element's outermost atom lies at a depth of 0.0 Å for Mg and 1.9 Å for Y", "note": "The lattice lengths are the unstrained crystal's, and the bare levels the strained film's.", "bare_work_function_eV": 3.63}, "fit": "2 cells of YMg(100) on 1 of SrBi₂Ta₂O₉(100), with [01-1] along [001], in 30.5 Å² and 72 atoms; the film is strained by +2.9% and +2.6% in the plane and −3.0% along its normal", "values": {"electron_barrier_eV": 0.8, "hole_barrier_eV": 2.94, "work_of_separation_J_per_m2": 5.23, "shortest_distance_across_A": 1.9, "interface_dipole_eV": -2.03}, "standard_errors": {}, "definitions": {"electron_barrier_eV": "The substrate's conduction edge less the Fermi level.", "hole_barrier_eV": "The Fermi level less the substrate's valence edge.", "work_of_separation_J_per_m2": "The energy to part the interface into two relaxed slabs, with the film still strained.", "shortest_distance_across_A": "The shortest distance between an atom of the substrate and one of the film.", "interface_dipole_eV": "How far joining raises the film's levels against the substrate's, from where a common vacuum level puts them."}, "search": ["the learned potential PET-MAD, with D3's dispersion, relaxed 32 placings of 2 pairs of endings, and has a work of separation of 5.32 J/m² for this one", "SrBi₂Ta₂O₉ ends, before relaxing and in one cell of its face, in O₂, Bi₂ at 1.3 Å, O₂ at 2.3 Å (the cut goes through a plane of O₄, and leaves it partly filled, with O₂)", "YMg ends, before relaxing and in one cell of its face, in Mg, Y at 1.9 Å"], "other_endings": ["in the same DFT with YMg ending in Y, Mg at 1.9 Å, which ranks 0.92 J/m² behind: electron barrier 0.33 eV, hole barrier 3.41 eV, dipole −2.18 eV and work of separation 4.31 J/m², with a bare work function of 3.02 eV for YMg and Y–O nearest across (its joined cell's furthest atom, of O, moved 0.54 Å)"], "bonding": "shortest distance across 1.90 Å (Mg–O, the film's atom first); contacts within 1.17 times their covalent radii and 0.7 Å of both atoms' shortest: Mg–O 19.7 per nm² at 1.90–2.06 Å, Y–O 13.1 per nm² at 2.16–2.17 Å", "structure": {"cell_A": [[5.518, 0.0, 0.0], [0.0, 5.533, 0.0], [0.0, 0.0, 51.2]], "symbols": "O O Bi Bi O O Ta Ta O O O O Sr Sr O O O O O O Ta Ta O O Bi Bi O O O O Bi Bi O O Ta Ta O O O O Sr Sr O O O O Ta Ta O O O O Bi Bi O O Y Mg Y Mg Y Mg Y Mg Y Mg Y Mg Y Mg Y Mg", "substrate_atoms": 56, "positions_from_the_learned_potential_A": [[1.39, 0.34, 6.55], [4.15, 5.21, 6.55], [5.3, 0.95, 7.66], [2.54, 4.6, 7.65], [2.87, 0.78, 8.96], [0.11, 4.76, 8.96], [2.83, 1.35, 10.76], [0.07, 4.18, 10.76], [4.29, 2.71, 10.7], [1.53, 2.82, 10.7], [1.44, 0.04, 11.22], [4.2, 5.49, 11.22], [2.79, 4.14, 12.84], [0.03, 1.39, 12.84], [0.13, 3.92, 12.84], [2.89, 1.61, 12.84], [4.17, 5.45, 14.55], [1.41, 0.08, 14.55], [1.6, 2.88, 14.94], [4.36, 2.65, 14.94], [0.07, 4.16, 14.94], [2.83, 1.37, 14.94], [0.15, 4.5, 16.79], [2.91, 1.03, 16.79], [2.55, 4.32, 17.78], [5.3, 1.22, 17.78], [1.3, 2.82, 18.99], [4.06, 2.71, 18.99], [4.06, 5.48, 19.06], [1.3, 0.05, 19.06], [5.3, 3.98, 20.27], [2.55, 1.55, 20.27], [2.91, 3.8, 21.26], [0.15, 1.73, 21.26], [2.83, 4.14, 23.11], [0.07, 1.39, 23.11], [4.36, 5.42, 23.11], [1.6, 0.12, 23.11], [1.41, 2.85, 23.5], [4.17, 2.68, 23.5], [2.79, 1.37, 25.21], [0.03, 4.16, 25.21], [0.13, 1.16, 25.21], [2.89, 4.38, 25.21], [4.22, 2.74, 26.88], [1.42, 2.81, 26.87], [0.08, 1.45, 27.28], [2.84, 4.15, 27.29], [1.51, 0.05, 27.29], [4.27, 5.52, 27.28], [0.11, 1.64, 29.26], [2.84, 3.61, 29.04], [2.92, 0.26, 31.22], [0.14, 4.95, 29.88], [4.36, 2.98, 32.29], [1.53, 2.97, 32.3], [0.19, 4.64, 44.65], [0.19, 1.87, 42.9], [0.19, 4.64, 41.07], [0.19, 1.87, 39.23], [0.19, 4.64, 37.39], [0.19, 1.79, 35.63], [0.19, 4.41, 33.22], [0.18, 1.88, 31.33], [2.95, 1.87, 44.65], [2.95, 4.64, 42.9], [2.95, 1.87, 41.07], [2.95, 4.64, 39.23], [2.95, 1.87, 37.39], [2.95, 4.73, 35.6], [2.95, 2.04, 33.68], [2.94, 3.08, 30.85]], "relaxed_positions_A": [[1.39, 0.34, 6.55], [4.15, 5.21, 6.55], [5.3, 0.95, 7.66], [2.54, 4.6, 7.65], [2.87, 0.78, 8.96], [0.11, 4.76, 8.96], [2.83, 1.35, 10.76], [0.07, 4.18, 10.76], [4.29, 2.71, 10.7], [1.53, 2.82, 10.7], [1.44, 0.04, 11.22], [4.2, 5.49, 11.22], [2.79, 4.14, 12.84], [0.03, 1.39, 12.84], [0.13, 3.92, 12.84], [2.89, 1.61, 12.84], [4.17, 5.45, 14.55], [1.41, 0.08, 14.55], [1.6, 2.88, 14.94], [4.36, 2.65, 14.94], [0.07, 4.16, 14.94], [2.83, 1.37, 14.94], [0.15, 4.5, 16.79], [2.91, 1.03, 16.79], [2.55, 4.32, 17.78], [5.3, 1.22, 17.78], [1.3, 2.82, 18.99], [4.06, 2.71, 18.99], [4.06, 5.48, 19.06], [1.3, 0.05, 19.06], [5.3, 3.98, 20.27], [2.55, 1.55, 20.27], [2.91, 3.8, 21.26], [0.15, 1.73, 21.26], [2.83, 4.14, 23.11], [0.07, 1.39, 23.11], [4.36, 5.42, 23.11], [1.6, 0.12, 23.11], [1.41, 2.85, 23.5], [4.17, 2.68, 23.5], [2.79, 1.37, 25.21], [0.03, 4.16, 25.21], [0.13, 1.16, 25.21], [2.89, 4.38, 25.21], [4.23, 2.74, 26.88], [1.42, 2.81, 26.87], [0.08, 1.45, 27.31], [2.84, 4.15, 27.3], [1.5, 0.05, 27.3], [4.27, 5.52, 27.3], [0.11, 1.7, 29.26], [2.83, 3.6, 29.05], [2.94, 0.21, 31.23], [0.16, 4.89, 29.91], [4.37, 2.91, 32.33], [1.53, 2.89, 32.33], [0.2, 4.65, 44.67], [0.2, 1.89, 42.92], [0.2, 4.65, 41.09], [0.2, 1.88, 39.25], [0.2, 4.65, 37.41], [0.2, 1.81, 35.67], [0.2, 4.35, 33.2], [0.18, 1.89, 31.27], [2.96, 1.88, 44.67], [2.96, 4.65, 42.92], [2.95, 1.89, 41.09], [2.96, 4.65, 39.25], [2.96, 1.88, 37.41], [2.96, 4.71, 35.66], [2.96, 2.01, 33.7], [2.95, 3.02, 30.85]], "largest_force_eV_per_A": 0.099}, "notes_on_the_results": {"warnings": ["SrBi₂Ta₂O₉'s bare levels, and so the dipole, are those of its partly filled plane, and may be far from a real surface's. So may the line-up, where the crystals hardly bond.", "The joined cell has rearranged, moving an atom of Bi in SrBi₂Ta₂O₉ by 1.8 Å and an atom of Mg in YMg by 1.9 Å, and another search could end elsewhere.", "The crystals have begun to react or mix, and the values include that. These atoms have lost at least half of their shortest bonds to their own crystal, and are bonded to the other: 2 Bi of SrBi₂Ta₂O₉ (from O to Mg) and 2 O of SrBi₂Ta₂O₉ (from Bi to Mg).", "In the joined cell, through much of the slab of YMg, some distances between neighbours have changed by about 0.4 Å beyond any strain, so it may no longer have the structure that is named."]}, "run_times": ["structure search with the learned potential PET-MAD and D3 (72 atoms): 196 s on 16 vCPUs (Intel Xeon).", "r²SCAN+rVV10 potentials and edges of a bulk crystal in our DFT code (28 atoms): 16 s on 16 vCPUs (AMD EPYC).", "HSE06 band edges of a bulk crystal in our DFT code (28 atoms): 33 s on 60 vCPUs (AMD EPYC).", "r²SCAN+rVV10 relaxation of a slab in our DFT code, 5 runs (16 to 72 atoms): 12 to 435 s each on 16 vCPUs (AMD EPYC, Intel Xeon).", "r²SCAN+rVV10 single point of a slab in our DFT code, 5 runs (16 to 72 atoms): 10 to 106 s each on 16 vCPUs (AMD EPYC)."]}